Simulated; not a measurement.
{"material": "Cmc2₁ Rb₂Se₃(010) on I4/mmm Ca₂ZnN₂(001)", "family": "junctions of semiconductors and insulators", "design": {"substrate": "Ca2ZnN2", "film": "Rb2Se3", "fit": 1}, "method": "One abrupt interface between two stoichiometric slabs in vacuum, at 0 K, with the film strained to the substrate. Indices are on the axes of each space group's standard setting. Each crystal was relaxed beforehand in r²SCAN+rVV10 in VASP. The learned potential PET-MAD ranked its faces and endings, and with D3 chose the arrangement, and but for magnetic metals and some other magnets set the film's thinning and inner displacements and each slab's far face, which DFT holds as they are. r²SCAN+rVV10 in our DFT code (PAW, 480 eV, dipole correction) relaxed up to 6 Å on each side of the interface, and the same atoms of each slab alone, for up to three pairs of endings. The values are those of the pair with the highest work of separation less the cost of its two cuts, which is the potential's less what the bare slabs gain in DFT. Band edges are those of the unstrained bulk crystals in HSE06, plus any spin–orbit shift from r²SCAN in VASP, lined up by the atoms' potentials in each slab's middle, and followed to the interface along any field there.", "check_against_measurements": {"summary": "The valence offsets were compared with published measurements on 103 pairs, whatever face was measured, and the conduction offsets on 40, many of them derived from measured gaps. They were 0.91 and 0.93 eV off (root mean square). Half of the valence offsets were within 0.38 eV, but 19 missed by over 1 eV, and the worst by 3.9 eV. Sorted afterwards, those with a face that is said to be made neutral by a partly filled plane, or with a warning of a field, did no better than predicting no change, and those with a gap of over 6 eV were about 1.2 eV off. The work and the dipole are unchecked. About a fifth of the library was added after this comparison: most of its magnets, ordered alloys and semimetals, every crystal of over 24 atoms, and those with Pr, Nd or a noble gas.", "properties": {"valence offset": {"bar": "missed, with a mean error in a change of 0.92 eV, against a bar of 0.35 and 1.76 for predicting no change", "least_change_taken_as_resolved": "0.95 eV"}, "conduction offset": {"bar": "missed, with a mean error in a change of 0.70 eV, against a bar of 0.35 and 1.42 for predicting no change", "least_change_taken_as_resolved": "0.95 eV"}}}, "known_limit": "Our DFT code often warns that a k-mesh, which is shifted off Γ, lacks the crystal's symmetry. For 107 bulk crystals with that warning, the HSE06 gaps were within 0.1 eV of VASP's. Its effect on the slabs is untested.", "warnings": ["Nothing tests how far the two crystals would react in time, or whether this interface could be grown. Other faces, endings or oxygen contents can give very different values."], "caution": "Some of these results are doubtful; see the notes after them.", "substrate": {"formula": "Ca2ZnN2", "space_group": "I4/mmm", "lattice_lengths_A": [3.563, 3.563, 12.53], "face": "(001)", "cells_in_the_ending": 1, "outer_planes_before_relaxing": "CaN, Zn at 2.0 Å", "on_the_relaxed_bare_face": "each element's outermost atom lies at a depth of 0.0 Å for Ca, 0.2 Å for N and 2.0 Å for Zn", "hse06_gap_eV": 1.6, "r2scan_rvv10_gap_without_spin_orbit_coupling_eV": 0.94, "spin_orbit_coupling_included": true, "bare_ionisation_energy_eV": 2.53, "bare_electron_affinity_eV": 0.93}, "film": {"formula": "Rb2Se3", "space_group": "Cmc2_1", "lattice_lengths_A": [7.808, 10.818, 7.88], "face": "(010)", "cells_in_the_ending": 1, "outer_planes_before_relaxing": "Rb₂, Se₂ at 0.9 Å, Se at 1.5 Å, Se at 2.3 Å", "on_the_relaxed_bare_face": "each element's outermost atom lies at a depth of 0.0 Å for Rb and 0.7 Å for Se", "note": "The lattice lengths are the unstrained crystal's, and the bare levels the strained film's.", "hse06_gap_eV": 1.54, "r2scan_rvv10_gap_without_spin_orbit_coupling_eV": 0.94, "spin_orbit_coupling_included": true, "bare_ionisation_energy_eV": 3.66, "bare_electron_affinity_eV": 2.12}, "fit": "1 cell of Rb₂Se₃(010) on 5 of Ca₂ZnN₂(001), with [001] along [2-10], in 63.5 Å² and 150 atoms; the film is strained by +2.1% and +1.1% in the plane and −1.0% along its normal", "values": {"valence_offset_eV": -0.87, "conduction_offset_eV": -0.92, "work_of_separation_J_per_m2": 0.46, "shortest_distance_across_A": 2.98, "interface_dipole_eV": 0.27, "alignment": "staggered (type II), with the lower conduction edge in Rb₂Se₃ and the higher valence edge in Ca₂ZnN₂"}, "standard_errors": {"valence_offset_eV": 0.2, "conduction_offset_eV": 0.2, "interface_dipole_eV": 0.2}, "definitions": {"valence_offset_eV": "The film's valence edge less the substrate's.", "conduction_offset_eV": "The film's conduction edge less the substrate's.", "work_of_separation_J_per_m2": "The energy to part the interface into two relaxed slabs, with the film still strained.", "shortest_distance_across_A": "The shortest distance between an atom of the substrate and one of the film.", "interface_dipole_eV": "How far joining raises the film's levels against the substrate's, from where a common vacuum level puts them.", "standard_errors": "Rough allowances for tied endings, a field in a slab, charge in r²SCAN's bands or a semimetal's gap on the k-mesh. They aren't statistical, and leave out the method's own error."}, "search": ["the learned potential PET-MAD, with D3's dispersion, relaxed 32 placings, and has a work of separation of 0.51 J/m² for this one", "Ca₂ZnN₂ ends, before relaxing and in one cell of its face, in CaN, Zn at 2.0 Å", "Rb₂Se₃ ends, before relaxing and in one cell of its face, in Rb₂, Se₂ at 0.9 Å, Se at 1.5 Å, Se at 2.3 Å"], "other_endings": [], "bonding": "shortest distance across 2.98 Å (Rb–N, the film's atom first); contacts within 1.17 times their covalent radii and 0.7 Å of both atoms' shortest: Rb–N 3.2 per nm² at 2.98–3.11 Å, Se–Ca 4.7 per nm² at 3.11–3.40 Å, Rb–Ca 6.3 per nm² at 3.29–3.46 Å", "structure": {"cell_A": [[3.563, 7.127, 0.0], [-7.127, 3.563, 0.0], [0.0, 0.0, 64.0]], "symbols": "Ca N Zn N Ca Ca N Zn N Ca Ca N Zn N Ca Ca N Zn N Ca Ca N Zn N Ca Ca N Zn N Ca Ca N Zn N Ca Ca N Zn N Ca Ca N Zn N Ca Ca N Zn N Ca Ca N Zn N Ca Ca N Zn N Ca Ca N Zn N Ca Ca N Zn N Ca Ca N Zn N Ca Ca N Zn N Ca Ca N Zn N Ca Ca N Zn N Ca Ca N Zn N Ca Ca N Zn N Ca Rb Rb Se Se Se Se Se Se Rb Rb Rb Rb Se Se Se Se Se Se Rb Rb Rb Rb Se Se Se Se Se Se Rb Rb Rb Rb Se Se Se Se Se Se Rb Rb Rb Rb Se Se Se Se Se Se Rb Rb", "substrate_atoms": 100, "positions_from_the_learned_potential_A": [[-3.56, 3.56, 6.94], [-1.78, 5.35, 7.18], [-1.78, 5.35, 9.01], [-1.78, 5.34, 10.83], [-3.56, 3.56, 11.03], [-1.78, 5.34, 13.2], [-0.0, 7.13, 13.41], [-3.56, 3.56, 15.23], [-3.56, 3.56, 17.06], [-1.78, 5.34, 17.27], [-3.56, 3.56, 19.46], [-1.78, 5.34, 19.67], [-1.78, 5.34, 21.5], [-1.78, 5.34, 23.33], [-3.56, 3.56, 23.54], [-1.78, 5.35, 25.72], [0.0, 7.13, 25.96], [-3.53, 3.54, 27.63], [-3.53, 3.54, 29.42], [-1.81, 5.27, 29.8], [-3.56, 7.13, 6.94], [-1.78, 8.91, 7.18], [-1.78, 8.91, 9.01], [-1.78, 8.91, 10.83], [-3.56, 7.13, 11.03], [-1.78, 8.91, 13.2], [-3.56, 3.56, 13.41], [-3.56, 7.13, 15.23], [-3.56, 7.13, 17.06], [-1.78, 8.91, 17.27], [-3.56, 7.13, 19.46], [-1.78, 8.91, 19.67], [-1.78, 8.91, 21.5], [-1.78, 8.91, 23.33], [-3.56, 7.13, 23.54], [-1.78, 8.91, 25.7], [-3.57, 3.57, 25.82], [-3.55, 7.12, 27.79], [-3.55, 7.13, 29.62], [-1.79, 9.01, 29.79], [-7.13, 3.56, 6.94], [-5.35, 5.35, 7.18], [-5.34, 5.35, 9.01], [-5.34, 5.34, 10.83], [-3.56, 10.69, 11.03], [-5.34, 5.34, 13.2], [-3.56, 7.13, 13.41], [-7.13, 3.56, 15.23], [-7.13, 3.56, 17.06], [-5.34, 5.34, 17.27], [-7.13, 3.56, 19.46], [-5.34, 5.34, 19.67], [-5.34, 5.34, 21.5], [-5.34, 5.34, 23.33], [-7.13, 3.56, 23.54], [-5.34, 5.35, 25.7], [-3.56, 7.13, 25.96], [-0.01, 0.03, 27.66], [3.55, 7.13, 29.46], [-5.3, 5.23, 29.81], [0.0, 3.56, 6.94], [1.78, 5.35, 7.18], [1.78, 5.35, 9.01], [1.78, 5.34, 10.83], [0.0, 3.56, 11.03], [1.78, 5.34, 13.2], [3.56, 7.13, 13.41], [0.0, 3.56, 15.23], [0.0, 3.56, 17.06], [1.78, 5.34, 17.27], [0.0, 3.56, 19.46], [1.78, 5.34, 19.67], [1.78, 5.34, 21.5], [1.78, 5.34, 23.33], [0.0, 3.56, 23.54], [1.78, 5.35, 25.72], [-7.12, 3.57, 25.85], [0.02, 3.55, 27.79], [0.05, 3.57, 29.61], [1.82, 5.39, 29.73], [0.0, 7.13, 6.94], [-1.78, 1.78, 7.18], [-1.78, 1.78, 9.01], [-1.78, 1.78, 10.83], [0.0, 7.13, 11.03], [-1.78, 1.78, 13.2], [-0.0, 3.56, 13.41], [0.0, 7.13, 15.23], [0.0, 7.13, 17.06], [-1.78, 1.78, 17.27], [0.0, 7.13, 19.46], [-1.78, 1.78, 19.67], [-1.78, 1.78, 21.5], [-1.78, 1.78, 23.33], [0.0, 7.13, 23.54], [-1.78, 1.78, 25.71], [-0.01, 3.56, 25.95], [-0.02, 7.14, 27.79], [-0.04, 7.11, 29.62], [-1.78, 1.78, 29.94], [-0.57, 8.78, 57.06], [0.62, 2.26, 56.96], [0.16, 5.57, 56.33], [-3.58, 7.44, 56.32], [2.47, 5.96, 55.84], [-2.87, 4.19, 55.03], [-1.79, 2.11, 54.52], [-5.18, 3.81, 54.52], [-1.27, 7.37, 53.74], [1.31, 3.64, 53.5], [3.08, 7.18, 51.9], [-3.04, 3.85, 51.65], [-3.38, 7.37, 50.96], [-0.02, 5.67, 50.96], [-1.08, 7.75, 50.43], [0.71, 2.41, 49.64], [-5.37, 3.89, 49.12], [-1.59, 2.02, 49.11], [2.3, 5.63, 48.42], [-2.27, 5.39, 48.18], [-0.48, 8.96, 46.54], [0.52, 2.06, 46.3], [0.18, 5.58, 45.61], [-3.59, 7.45, 45.6], [2.48, 5.97, 45.08], [-2.86, 4.19, 44.28], [-1.81, 2.11, 43.76], [-5.16, 3.8, 43.76], [-1.26, 7.41, 43.07], [1.3, 3.61, 42.82], [3.08, 7.18, 41.19], [-3.04, 3.85, 40.94], [-3.38, 7.37, 40.25], [-0.02, 5.67, 40.25], [-1.08, 7.75, 39.72], [0.71, 2.41, 38.93], [-5.37, 3.89, 38.41], [-1.59, 2.02, 38.4], [2.3, 5.63, 37.71], [-2.27, 5.39, 37.47], [-0.48, 9.01, 35.86], [0.51, 1.89, 35.6], [0.13, 5.58, 35.03], [-3.61, 7.47, 34.88], [2.39, 5.95, 34.31], [-2.97, 4.11, 33.16], [-1.91, 1.96, 33.0], [-5.27, 3.74, 32.59], [-1.22, 7.3, 32.55], [1.01, 3.53, 32.49]], "relaxed_positions_A": [[-3.56, 3.56, 6.94], [-1.78, 5.35, 7.18], [-1.78, 5.35, 9.01], [-1.78, 5.34, 10.83], [-3.56, 3.56, 11.03], [-1.78, 5.34, 13.2], [0.0, 7.13, 13.41], [-3.56, 3.56, 15.23], [-3.56, 3.56, 17.06], [-1.78, 5.34, 17.27], [-3.56, 3.56, 19.46], [-1.78, 5.34, 19.67], [-1.78, 5.34, 21.5], [-1.78, 5.34, 23.33], [-3.56, 3.56, 23.54], [-1.78, 5.35, 25.72], [0.0, 7.13, 25.97], [-3.53, 3.54, 27.65], [-3.53, 3.55, 29.44], [-1.82, 5.28, 29.77], [-3.56, 7.13, 6.94], [-1.78, 8.91, 7.18], [-1.78, 8.91, 9.01], [-1.78, 8.91, 10.83], [-3.56, 7.13, 11.03], [-1.78, 8.91, 13.2], [-3.56, 3.56, 13.41], [-3.56, 7.13, 15.23], [-3.56, 7.13, 17.06], [-1.78, 8.91, 17.27], [-3.56, 7.13, 19.46], [-1.78, 8.91, 19.67], [-1.78, 8.91, 21.5], [-1.78, 8.91, 23.33], [-3.56, 7.13, 23.54], [-1.78, 8.91, 25.71], [-3.56, 3.56, 25.84], [-3.55, 7.13, 27.8], [-3.55, 7.14, 29.64], [-1.78, 9.02, 29.78], [-7.13, 3.56, 6.94], [-5.35, 5.35, 7.18], [-5.34, 5.35, 9.01], [-5.34, 5.34, 10.83], [-3.56, 10.69, 11.03], [-5.34, 5.34, 13.2], [-3.56, 7.13, 13.41], [-7.13, 3.56, 15.23], [-7.13, 3.56, 17.06], [-5.34, 5.34, 17.27], [-7.13, 3.56, 19.46], [-5.34, 5.34, 19.67], [-5.34, 5.34, 21.5], [-5.34, 5.34, 23.33], [-7.13, 3.56, 23.54], [-5.34, 5.35, 25.71], [-3.56, 7.13, 25.97], [-0.01, 0.03, 27.68], [3.55, 7.14, 29.49], [-5.3, 5.25, 29.81], [0.0, 3.56, 6.94], [1.78, 5.35, 7.18], [1.78, 5.35, 9.01], [1.78, 5.34, 10.83], [0.0, 3.56, 11.03], [1.78, 5.34, 13.2], [3.56, 7.13, 13.41], [0.0, 3.56, 15.23], [0.0, 3.56, 17.06], [1.78, 5.34, 17.27], [0.0, 3.56, 19.46], [1.78, 5.34, 19.67], [1.78, 5.34, 21.5], [1.78, 5.34, 23.33], [0.0, 3.56, 23.54], [1.78, 5.34, 25.72], [-7.12, 3.57, 25.87], [0.02, 3.55, 27.8], [0.05, 3.57, 29.64], [1.82, 5.4, 29.71], [0.0, 7.13, 6.94], [-1.78, 1.78, 7.18], [-1.78, 1.78, 9.01], [-1.78, 1.78, 10.83], [0.0, 7.13, 11.03], [-1.78, 1.78, 13.2], [0.0, 3.56, 13.41], [0.0, 7.13, 15.23], [0.0, 7.13, 17.06], [-1.78, 1.78, 17.27], [0.0, 7.13, 19.46], [-1.78, 1.78, 19.67], [-1.78, 1.78, 21.5], [-1.78, 1.78, 23.33], [0.0, 7.13, 23.54], [-1.78, 1.78, 25.72], [-0.0, 3.56, 25.97], [-0.02, 7.14, 27.81], [-0.04, 7.12, 29.65], [-1.78, 1.79, 29.94], [-0.59, 8.76, 57.07], [0.6, 2.23, 56.96], [0.14, 5.54, 56.33], [-3.6, 7.42, 56.32], [2.45, 5.93, 55.85], [-2.89, 4.16, 55.04], [-1.81, 2.08, 54.52], [-5.2, 3.78, 54.52], [-1.29, 7.34, 53.74], [1.3, 3.61, 53.5], [3.06, 7.15, 51.9], [-3.06, 3.82, 51.65], [-3.4, 7.34, 50.96], [-0.04, 5.65, 50.96], [-1.1, 7.73, 50.44], [0.69, 2.38, 49.64], [-5.38, 3.86, 49.12], [-1.61, 1.99, 49.11], [2.29, 5.6, 48.43], [-2.28, 5.37, 48.18], [-0.5, 8.93, 46.54], [0.51, 2.04, 46.3], [0.17, 5.56, 45.61], [-3.6, 7.43, 45.61], [2.47, 5.95, 45.08], [-2.87, 4.17, 44.29], [-1.82, 2.08, 43.76], [-5.17, 3.77, 43.76], [-1.28, 7.38, 43.07], [1.28, 3.58, 42.82], [3.06, 7.15, 41.19], [-3.06, 3.82, 40.94], [-3.4, 7.34, 40.26], [-0.04, 5.65, 40.25], [-1.1, 7.73, 39.73], [0.69, 2.38, 38.93], [-5.38, 3.86, 38.41], [-1.61, 1.99, 38.41], [2.29, 5.6, 37.72], [-2.28, 5.37, 37.47], [-0.51, 9.0, 35.82], [0.5, 1.89, 35.58], [0.13, 5.56, 35.06], [-3.64, 7.42, 34.9], [2.39, 5.94, 34.37], [-2.99, 4.1, 33.26], [-1.93, 1.95, 33.04], [-5.28, 3.74, 32.63], [-1.22, 7.3, 32.52], [0.99, 3.55, 32.47]], "largest_force_eV_per_A": 0.023}, "notes_on_the_results": {"warnings": ["In r²SCAN's narrower gaps the two crystals' bands overlap, so charge that passes between them may make the offsets too small."]}, "run_times": ["structure search with the learned potential PET-MAD and D3 (150 atoms): 228 s on 16 vCPUs (AMD EPYC).", "r²SCAN+rVV10 potentials and edges of a bulk crystal in our DFT code, 2 runs (5 to 10 atoms): 7 to 10 s each on 16 vCPUs (AMD EPYC, Intel Xeon).", "HSE06 band edges of a bulk crystal in our DFT code, 2 runs (5 to 10 atoms): 6 to 28 s each on 16 vCPUs (AMD EPYC).", "r²SCAN+rVV10 relaxation of a slab in our DFT code, 3 runs (50 to 150 atoms): 79 to 1,122 s each on 16 vCPUs (Intel Xeon).", "r²SCAN+rVV10 single point of a slab in our DFT code, 3 runs (50 to 150 atoms): 109 to 1,167 s each on 16 vCPUs (Intel Xeon)."]}